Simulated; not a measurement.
{"series": "Adsorption of WCl6 on monoclinic HfO₂(-111)", "what_changes": "how the surface is ended", "about": "These values are gathered from the members' own records, and the series may have further members that aren't given here. A pair of members is compared in the methods that have both. The methods disagree on it if two put it in opposite orders, each by more than any stated margin, and it's otherwise too close to tell if one is within that margin. Signs are counted likewise. A percentage is null where the mean size is within the margin. Agreement between methods doesn't show that they're right.", "quantities": [{"quantity": "adsorption energy, in eV", "methods_and_checks": ["Plane-wave PAW DFT, with one adsorbate in a periodic slab's cell. A learned potential proposed the poses, r²SCAN+rVV10 relaxed the best, and the other functionals took its lowest structure, which they relaxed again on metals and left as it was elsewhere, so another form may be lower in them. Each value is for the lowest structure found in which the adsorbate stays whole, counted from the clean slab and the free adsorbate, and is negative for binding. A member that reacted in every start, or in effect in its lowest structure, is missing. Reactions weren't searched for and no barrier was calculated, so a member with no remark on a lower product may be only metastable too. Members can also differ in their cell, as each one's coverage shows, and unlike surfaces in their slab's thickness and in how fully they're ended."], "members": [{"member": "bare monoclinic HfO₂(-111)", "note": "0.8 per nm²; W bonded to the surface's O at 1.85 Å, with 1 Hf–O bond of the slab opened; the search also met a lower product of a reaction, at -3.50 eV in r²SCAN+rVV10; its class is unchecked against measurements", "r²SCAN+rVV10": -1.71, "rev-vdW-DF2": -1.24, "RPBE-D3": -0.94, "HSE06-D3": -2.12, "ωB97M-V": -2.04}, {"member": "fluorinated monoclinic HfO₂(-111), with 18.3 F per nm²", "note": "0.8 per nm²; no bond to the surface; counted from a metastable form of the clean slab; its class is unchecked against measurements", "r²SCAN+rVV10": -0.53, "rev-vdW-DF2": -0.39, "RPBE-D3": -0.44, "HSE06-D3": -0.72, "ωB97M-V": -0.58}, {"member": "hydroxylated monoclinic HfO₂(-111), with 2.3 terminal OH and 2.3 bridging OH per nm²", "note": "0.8 per nm²; W bonded to the surface's O at 1.85 Å, hydrogen-bonded, with 2 Hf–O bonds of the slab opened; the search also met a lower product of a reaction, at -3.24 eV in r²SCAN+rVV10; its class is unchecked against measurements", "r²SCAN+rVV10": -1.49, "rev-vdW-DF2": -1.01, "RPBE-D3": -0.66, "HSE06-D3": -1.9, "ωB97M-V": -1.78}], "agreement": {"margin": 0.05, "all methods": {"on_each_member's_sign": {"agree": 3, "disagree": 0}, "on_each_pair's_order": {"agree": 3, "disagree": 0}}, "rev-vdW-DF2 against r²SCAN+rVV10": {"on_each_member's_sign": {"agree": 3, "disagree": 0}, "on_each_pair's_order": {"agree": 3, "disagree": 0}, "mean_difference": 0.363, "mean_absolute_difference_as_percent_of_the_mean_size": 29.2, "mean_absolute_difference_in_changes_between_members_as_percent_of_their_mean_size": 28.8}, "RPBE-D3 against r²SCAN+rVV10": {"on_each_member's_sign": {"agree": 3, "disagree": 0}, "on_each_pair's_order": {"agree": 3, "disagree": 0}, "mean_difference": 0.563, "mean_absolute_difference_as_percent_of_the_mean_size": 45.3, "mean_absolute_difference_in_changes_between_members_as_percent_of_their_mean_size": 62.7}, "HSE06-D3 against r²SCAN+rVV10": {"on_each_member's_sign": {"agree": 3, "disagree": 0}, "on_each_pair's_order": {"agree": 3, "disagree": 0}, "mean_difference": -0.337, "mean_absolute_difference_as_percent_of_the_mean_size": 27.1, "mean_absolute_difference_in_changes_between_members_as_percent_of_their_mean_size": 18.6}, "ωB97M-V against r²SCAN+rVV10": {"on_each_member's_sign": {"agree": 3, "disagree": 0}, "on_each_pair's_order": {"agree": 3, "disagree": 0}, "mean_difference": -0.223, "mean_absolute_difference_as_percent_of_the_mean_size": 18.0, "mean_absolute_difference_in_changes_between_members_as_percent_of_their_mean_size": 23.7}}}]}